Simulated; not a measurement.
{"formula": "Ca6Tc2N6H", "space_group": "R-3", "property": "orbital make-up of the electronic states", "method": {"name": "r²SCAN, with Löwdin's projections of the states", "program": "our DFT code", "known_error": "In our tests on 61 crystals, our DFT code and VASP agreed within 0.05 eV on a centre and 1 point on a share nine times in ten, but another choice of orbitals often changes a share by 10 to 60% of itself, and typically moves a centre by 0.1 eV, or by 0.3 for an early metal's d and 0.7 for a metal's p."}, "notes": ["Our DFT code projects the states on free atoms' orbitals, made orthogonal by Löwdin's method, and our own script averages over energy, so counts and shares are approximate.", "A shell's centre is the mean energy of the middle 80% of its filled states, over all its element's atoms, and its marks are the means around their 10% and 90% points. Its count includes its share of the bonds, so a formally empty shell has one too.", "What a shell has below the lowest energy that is counted, as in the 2s bands of N, O and F, is left out, so its count can be short.", "Energies are from the Fermi level, and states are counted down to −12 eV. A shell may have gaps between its marks, so its centre is a mean and needn't be a level. Weight in a distant band can pull a mark far out, and the centre too.", "Densities of states are of both spins, and are converged to about 5%, except beside narrow peaks and in dips. Those at the Fermi level are averaged over about 0.1 eV, so beside a steep edge they take in its tail.", "The rest of the states lies in shells that aren't named, such as most elements' outer s, or in no orbital, as between the atoms. Most metals' empty p shells aren't projected on, so their neighbours' counts and shares take in part of that weight.", "The empty d shell of Ca is projected on for the shares, and not for the counts.", "The d shell of Ca is wide enough to take in part of the neighbours' states, so its weight at the Fermi level can be too high."], "caution": "The crystal's structure or ground state is in some doubt; see the notes after the results.", "structure": {"cell": {"a": 9.061, "c": 9.342}, "sites": [["Ca", "18f", 0.0541, 0.269, 0.1564], ["Tc", "6c", 0, 0, 0.3771], ["N", "18f", 0.0443, 0.2179, 0.687], ["H", "3a", 0, 0, 0]], "relaxed_in": "r²SCAN", "starting_structure": "a guess, made by putting other elements into another crystal's structure, and relaxing or resizing it with learned potentials"}, "values": {"filled_shells": {"Tc 4d": {"electrons_per_atom": 5.3, "centre_eV": -4.91, "lower_mark_eV": -6.1, "upper_mark_eV": -1.4}, "N 2p": {"electrons_per_atom": 4.5, "centre_eV": -4.19, "lower_mark_eV": -5.9, "upper_mark_eV": -2.4}, "H 1s": {"electrons_per_atom": 1.6, "centre_eV": -4.5, "lower_mark_eV": -5.7, "upper_mark_eV": -3.5}}, "states_at_the_fermi_level_per_eV_per_atom": 0.39, "mean_states_per_eV_per_atom_in_ranges_from_the_fermi_level": {"−1.5 to 0 eV": 0.17, "−0.3 to 0 eV": 0.22, "0 to 0.3 eV": 0.39, "0 to 1.5 eV": 0.4}, "shares_at_the_fermi_level_percent": {"Tc 4d": 41, "Ca 3d": 33, "N 2p": 21, "the rest": 5}, "states_at_the_fermi_level_per_eV_per_atom_of_its_element": {"Ca 3d": 0.33, "Tc 4d": 1.21, "N 2p": 0.2, "H 1s": 0.003}}, "ground_state": {"method": "r²SCAN", "program": "our DFT code", "energy_above_hull_meV_per_atom": 0, "magnetic_order": "ferromagnetic", "kind_of_order_is_decided_in_this_method": false}, "notes_on_the_results": {"notes": ["Within 1.5 eV of the Fermi level the density of states, per eV and atom and averaged over about 0.1 eV, is highest (0.63) at +0.95 eV. It stays above half of that from −0.08 to +1.23 eV. Unaveraged, it is under 0.002, as in a gap or a very light band, from about −1.08 to −0.28 eV.", "The remaining notes are on the crystal's structure and ground state.", "The magnetic order is undecided, since the lowest states are too close to rank with confidence. DFT often gives a metal weak moments that the real one lacks, so this one's may not be real.", "The ground state's Fermi level lies about 0.2 eV above a gap of about 0.9 eV, with 1 electron between them for every 15 atoms."]}, "run_times": {"this_property": ["Our DFT code, r²SCAN single point with density of states, 4 runs (15 atoms, 11×11×11 k-mesh for the density of states, spin-polarised): from 38 s (6×6×6 k-mesh) to 2.6 min (9×9×9 k-mesh) on 16 vCPUs, summing to 6.0 min.", "Of these, the runs added for the analysis of the shells (methods run: r²SCAN) used 52 vCPU-minutes.", "Of these, the runs added for the analysis of the Fermi level (methods run: r²SCAN) used 44 vCPU-minutes.", "A calculation may also rest on runs that weren't added for it."]}}